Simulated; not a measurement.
{"material": "I-42d CuAlSe₂(101) on P-3m1 Er₂O₂Se(0001)", "family": "junctions of semiconductors and insulators", "design": {"substrate": "Er2O2Se", "film": "CuAlSe2", "fit": 1}, "method": "One abrupt interface between two stoichiometric slabs in vacuum, at 0 K, with the film strained to the substrate. Indices are on the axes of each space group's standard setting. Each crystal was relaxed beforehand in r²SCAN+rVV10 in VASP. The learned potential PET-MAD ranked its faces and endings, and with D3 chose the arrangement, and but for magnetic metals and some other magnets set the film's thinning and inner displacements and each slab's far face, which DFT holds as they are. r²SCAN+rVV10 in our DFT code (PAW, 480 eV, dipole correction) relaxed up to 6 Å on each side of the interface, and the same atoms of each slab alone, for up to three pairs of endings. The values are those of the pair with the highest work of separation less the cost of its two cuts, which is the potential's less what the bare slabs gain in DFT. Band edges are those of the unstrained bulk crystals in HSE06, plus any spin–orbit shift from r²SCAN in VASP, lined up by the atoms' potentials in each slab's middle, and followed to the interface along any field there.", "check_against_measurements": {"summary": "The valence offsets were compared with published measurements on 103 pairs, whatever face was measured, and the conduction offsets on 40, many of them derived from measured gaps. They were 0.91 and 0.93 eV off (root mean square). Half of the valence offsets were within 0.38 eV, but 19 missed by over 1 eV, and the worst by 3.9 eV. Sorted afterwards, those with a face that is said to be made neutral by a partly filled plane, or with a warning of a field, did no better than predicting no change, and those with a gap of over 6 eV were about 1.2 eV off. The work and the dipole are unchecked. About a fifth of the library was added after this comparison: most of its magnets, ordered alloys and semimetals, every crystal of over 24 atoms, and those with Pr, Nd or a noble gas.", "properties": {"valence offset": {"bar": "missed, with a mean error in a change of 0.92 eV, against a bar of 0.35 and 1.76 for predicting no change", "least_change_taken_as_resolved": "0.95 eV"}, "conduction offset": {"bar": "missed, with a mean error in a change of 0.70 eV, against a bar of 0.35 and 1.42 for predicting no change", "least_change_taken_as_resolved": "0.95 eV"}}}, "known_limit": "Where our DFT code holds a lanthanide's 4f shell in the core, it uses pslibrary's PAW files with an added f projector. That projector was set by agreement with VASP, so a repeat in VASP isn't wholly independent. Our DFT code often warns that a k-mesh, which is shifted off Γ, lacks the crystal's symmetry. For 107 bulk crystals with that warning, the HSE06 gaps were within 0.1 eV of VASP's. Its effect on the slabs is untested.", "warnings": ["The 4f electrons of Er are held in the core, as for a trivalent atom, by pslibrary's PAW files with an added f projector that was set by agreement with VASP.", "Nothing tests how far the two crystals would react in time, or whether this interface could be grown. Other faces, endings or oxygen contents can give very different values."], "caution": "Some of these results are doubtful; see the notes after them.", "substrate": {"formula": "Er2O2Se", "space_group": "P-3m1", "lattice_lengths_A": [3.767, 3.767, 6.712], "face": "(0001)", "cells_in_the_ending": 1, "outer_planes_before_relaxing": "O, Er at 0.6 Å, Se at 2.5 Å", "on_the_relaxed_bare_face": "each element's outermost atom lies at a depth of 0.0 Å for O, 0.6 Å for Er and 2.5 Å for Se", "hse06_gap_eV": 2.97, "r2scan_rvv10_gap_without_spin_orbit_coupling_eV": 2.5, "spin_orbit_coupling_included": true, "bare_ionisation_energy_eV": 4.83, "bare_electron_affinity_eV": 1.86}, "film": {"formula": "CuAlSe2", "space_group": "I-42d", "lattice_lengths_A": [5.575, 5.575, 11.013], "face": "(101)", "cells_in_the_ending": 1, "outer_planes_before_relaxing": "Se, Al at 0.6 Å, Se at 1.2 Å, Al at 1.9 Å", "on_the_relaxed_bare_face": "each element's outermost atom lies at a depth of 0.0 Å for Se, 1.2 Å for Al and 3.1 Å for Cu", "note": "The lattice lengths are the unstrained crystal's, and the bare levels the strained film's.", "hse06_gap_eV": 2.31, "r2scan_rvv10_gap_without_spin_orbit_coupling_eV": 1.52, "spin_orbit_coupling_included": true, "bare_ionisation_energy_eV": 5.95, "bare_electron_affinity_eV": 3.64}, "fit": "3 cells of CuAlSe₂(101) on 8 of Er₂O₂Se(0001), with [11-1] along [1-100], in 98.3 Å² and 240 atoms; the film is strained by −1.1% and −3.7% in the plane and +2.3% along its normal", "values": {"valence_offset_eV": 0.16, "conduction_offset_eV": -0.51, "work_of_separation_J_per_m2": 0.68, "shortest_distance_across_A": 1.75, "interface_dipole_eV": 1.27, "alignment": "straddling (type I), with the lower conduction edge in CuAlSe₂ and the higher valence edge in CuAlSe₂"}, "standard_errors": {}, "definitions": {"valence_offset_eV": "The film's valence edge less the substrate's.", "conduction_offset_eV": "The film's conduction edge less the substrate's.", "work_of_separation_J_per_m2": "The energy to part the interface into two relaxed slabs, with the film still strained.", "shortest_distance_across_A": "The shortest distance between an atom of the substrate and one of the film.", "interface_dipole_eV": "How far joining raises the film's levels against the substrate's, from where a common vacuum level puts them."}, "search": ["the learned potential PET-MAD, with D3's dispersion, relaxed 32 placings of 2 pairs of endings, and has a work of separation of 0.66 J/m² for this one", "Er₂O₂Se ends, before relaxing and in one cell of its face, in O, Er at 0.6 Å, Se at 2.5 Å", "CuAlSe₂ ends, before relaxing and in one cell of its face, in Se, Al at 0.6 Å, Se at 1.2 Å, Al at 1.9 Å", "the potential has no spin, and was given Y in place of Er"], "other_endings": ["in the same DFT with CuAlSe₂ ending in Cu, Se at 0.6 Å, Cu at 1.2 Å, Se at 1.9 Å, which ranks 0.19 J/m² behind: valence offset −0.20 eV, conduction offset −0.86 eV, dipole +0.77 eV and work of separation 0.47 J/m², with a bare ionisation energy of 5.80 eV for CuAlSe₂ and Cu–O nearest across (its joined cell's furthest atom, of Cu, moved 1.05 Å)"], "bonding": "shortest distance across 1.75 Å (Al–O, the film's atom first); contacts within 1.17 times their covalent radii and 0.7 Å of both atoms' shortest: Al–O 2.0 per nm² at 1.75–1.80 Å, Se–Er 6.1 per nm² at 2.92–3.54 Å", "structure": {"cell_A": [[0.0, 6.525, 0.0], [-15.069, 0.0, 0.0], [0.0, 0.0, 60.48]], "symbols": "O Er Se Er O O Er Se Er O O Er Se Er O O Er Se Er O O Er Se Er O O Er Se Er O O Er Se Er O O Er Se Er O O Er Se Er O O Er Se Er O O Er Se Er O O Er Se Er O O Er Se Er O O Er Se Er O O Er Se Er O O Er Se Er O O Er Se Er O O Er Se Er O O Er Se Er O O Er Se Er O O Er Se Er O O Er Se Er O O Er Se Er O O Er Se Er O Cu Se Cu Se Al Se Al Se Cu Se Cu Se Al Se Al Se Cu Se Cu Se Al Se Al Se Cu Se Cu Se Al Se Al Se Cu Se Cu Se Al Se Al Se Cu Se Cu Se Al Se Al Se Cu Se Cu Se Al Se Al Se Cu Se Cu Se Al Se Al Se Cu Se Cu Se Al Se Al Se Cu Se Cu Se Al Se Al Se Cu Se Cu Se Al Se Al Se Cu Se Cu Se Al Se Al Se Cu Se Cu Se Al Se Al Se Cu Se Cu Se Al Se Al Se Cu Se Cu Se Al Se Al Se", "substrate_atoms": 120, "positions_from_the_learned_potential_A": [[-11.3, 2.17, 7.73], [-9.42, 1.09, 8.31], [-11.3, 0.0, 10.32], [-11.31, 2.17, 12.32], [-9.42, 1.09, 12.91], [-11.3, 2.17, 14.6], [-9.42, 1.09, 15.15], [-11.3, -0.0, 17.11], [-11.3, 2.17, 19.07], [-9.42, 1.09, 19.62], [-11.3, 2.17, 21.31], [-9.42, 1.09, 21.89], [-11.37, 0.05, 24.0], [-11.06, 2.33, 25.87], [-9.34, 1.2, 26.46], [-13.18, 5.44, 7.73], [-11.3, 4.35, 8.31], [-13.19, 3.26, 10.32], [-13.19, 5.44, 12.32], [-11.3, 4.35, 12.91], [-13.19, 5.44, 14.6], [-11.3, 4.35, 15.15], [-13.19, 3.26, 17.11], [-13.19, 5.44, 19.07], [-11.3, 4.35, 19.62], [-13.19, 5.44, 21.31], [-11.3, 4.35, 21.9], [-13.17, 3.18, 23.96], [-13.24, 5.22, 25.98], [-11.15, 4.42, 26.37], [-7.53, 2.17, 7.73], [-5.65, 1.09, 8.31], [-7.53, 0.0, 10.32], [-7.54, 2.17, 12.32], [-5.65, 1.09, 12.91], [-7.53, 2.17, 14.6], [-5.65, 1.09, 15.15], [-7.53, -0.0, 17.11], [-7.53, 2.17, 19.07], [-5.65, 1.09, 19.62], [-7.53, 2.17, 21.31], [-5.65, 1.09, 21.88], [-7.56, 0.03, 23.83], [-7.48, 2.2, 25.82], [-5.7, 1.04, 26.32], [-9.42, 5.44, 7.73], [-7.54, 4.35, 8.31], [-9.42, 3.26, 10.32], [-9.42, 5.44, 12.32], [-7.53, 4.35, 12.91], [-9.42, 5.44, 14.6], [-7.53, 4.35, 15.15], [-9.42, 3.26, 17.11], [-9.42, 5.44, 19.07], [-7.53, 4.35, 19.62], [-9.42, 5.44, 21.31], [-7.52, 4.35, 21.88], [-9.39, 3.3, 23.84], [-9.35, 5.53, 25.91], [-7.46, 4.33, 26.24], [-3.77, 2.17, 7.73], [-1.88, 1.09, 8.31], [-3.77, 0.0, 10.32], [-3.77, 2.17, 12.32], [-1.88, 1.09, 12.91], [-3.77, 2.17, 14.6], [-1.88, 1.09, 15.15], [-3.77, -0.0, 17.11], [-3.77, 2.17, 19.07], [-1.88, 1.09, 19.62], [-3.77, 2.17, 21.31], [-1.88, 1.09, 21.9], [-3.75, 6.51, 23.9], [-3.8, 2.09, 25.98], [-1.88, 1.11, 26.26], [-5.65, 5.44, 7.73], [-3.77, 4.35, 8.31], [-5.65, 3.26, 10.32], [-5.65, 5.44, 12.32], [-3.77, 4.35, 12.91], [-5.65, 5.44, 14.6], [-3.77, 4.35, 15.15], [-5.65, 3.26, 17.11], [-5.65, 5.44, 19.07], [-3.77, 4.35, 19.62], [-5.65, 5.44, 21.31], [-3.77, 4.35, 21.88], [-5.58, 3.26, 23.88], [-5.71, 5.46, 25.76], [-3.94, 4.42, 26.94], [-15.07, 2.17, 7.73], [-13.19, 1.09, 8.31], [-0.0, 0.0, 10.32], [-0.0, 2.17, 12.32], [-13.19, 1.09, 12.91], [-0.0, 2.17, 14.6], [-13.19, 1.09, 15.15], [0.0, 0.0, 17.11], [-0.0, 2.17, 19.07], [-13.19, 1.09, 19.62], [-0.0, 2.17, 21.31], [-13.19, 1.08, 21.89], [-15.03, 6.5, 23.88], [-0.08, 2.14, 25.88], [-14.14, 0.4, 27.06], [-1.88, 5.44, 7.73], [-0.0, 4.35, 8.31], [-1.88, 3.26, 10.32], [-1.89, 5.44, 12.32], [-0.0, 4.35, 12.91], [-1.88, 5.44, 14.6], [-0.0, 4.35, 15.15], [-1.88, 3.26, 17.11], [-1.88, 5.44, 19.07], [-0.0, 4.35, 19.62], [-1.88, 5.44, 21.31], [-0.01, 4.35, 21.9], [-1.96, 3.28, 23.92], [-1.8, 5.5, 25.86], [-0.12, 4.28, 26.32], [-10.21, 6.38, 51.97], [-9.23, 1.7, 52.75], [-11.08, 2.18, 51.4], [-11.19, 4.58, 51.03], [-8.22, 1.45, 50.63], [-7.63, 3.64, 49.81], [-9.65, 4.77, 49.2], [-9.12, 0.47, 48.6], [-11.17, 1.5, 47.94], [-10.65, 3.74, 47.3], [-12.71, 4.8, 46.69], [-7.15, 2.67, 46.01], [-9.18, 3.74, 45.41], [-13.7, 3.78, 44.76], [-10.71, 0.49, 44.12], [-10.17, 2.7, 43.5], [-12.23, 3.73, 42.87], [-6.66, 1.61, 42.21], [-8.71, 2.67, 41.6], [-13.19, 2.72, 40.92], [-10.21, 5.96, 40.32], [-9.7, 1.65, 39.67], [-11.73, 2.7, 39.03], [-11.19, 4.92, 38.41], [-8.23, 1.6, 37.78], [-7.68, 3.83, 37.12], [-9.74, 4.89, 36.51], [-9.2, 0.58, 35.83], [-11.23, 1.65, 35.23], [-10.73, 3.86, 34.58], [-12.76, 4.92, 33.94], [-7.22, 2.8, 33.35], [-9.22, 3.87, 32.58], [-13.82, 3.95, 32.02], [-10.95, 0.39, 31.45], [-10.51, 2.72, 30.98], [-12.31, 4.08, 30.17], [-6.8, 1.89, 29.28], [-8.53, 3.28, 29.96], [-13.03, 2.93, 28.22], [-0.16, 4.2, 51.97], [-14.26, 6.05, 52.75], [-1.03, 0.01, 51.4], [-1.14, 2.41, 51.03], [-13.25, 5.8, 50.63], [-12.65, 1.46, 49.81], [-14.67, 2.6, 49.2], [-14.15, 4.82, 48.6], [-1.13, 5.85, 47.94], [-0.61, 1.57, 47.3], [-2.67, 2.62, 46.69], [-12.17, 0.5, 46.01], [-14.21, 1.56, 45.41], [-3.65, 1.6, 44.76], [-0.66, 4.84, 44.12], [-0.12, 0.53, 43.5], [-2.18, 1.56, 42.87], [-11.68, 5.96, 42.21], [-13.74, 0.49, 41.6], [-3.15, 0.54, 40.92], [-0.16, 3.78, 40.32], [-14.72, 6.0, 39.67], [-1.68, 0.53, 39.03], [-1.15, 2.74, 38.41], [-13.25, 5.95, 37.78], [-12.7, 1.66, 37.12], [-14.76, 2.71, 36.51], [-14.22, 4.93, 35.83], [-1.19, 6.0, 35.23], [-0.68, 1.69, 34.58], [-2.71, 2.75, 33.94], [-12.32, 0.64, 33.37], [-14.36, 1.68, 32.59], [-3.78, 1.78, 32.06], [-0.85, 4.95, 31.32], [-0.23, 0.66, 30.63], [-2.28, 1.78, 30.17], [-11.79, 6.2, 29.35], [-13.82, 0.75, 28.74], [-3.7, 0.77, 28.6], [-5.19, 2.03, 51.97], [-4.21, 3.88, 52.75], [-6.05, 4.36, 51.4], [-6.16, 0.23, 51.03], [-3.2, 3.62, 50.63], [-2.61, 5.81, 49.81], [-4.63, 0.42, 49.2], [-4.1, 2.64, 48.6], [-6.15, 3.68, 47.94], [-5.63, 5.92, 47.3], [-7.69, 0.45, 46.69], [-2.12, 4.85, 46.01], [-4.16, 5.91, 45.41], [-8.68, 5.95, 44.76], [-5.68, 2.66, 44.12], [-5.15, 4.88, 43.5], [-7.21, 5.91, 42.87], [-1.63, 3.79, 42.21], [-3.69, 4.84, 41.6], [-8.17, 4.89, 40.92], [-5.18, 1.61, 40.32], [-4.68, 3.82, 39.67], [-6.71, 4.88, 39.03], [-6.17, 0.57, 38.41], [-3.21, 3.78, 37.78], [-2.66, 6.01, 37.12], [-4.72, 0.54, 36.51], [-4.17, 2.76, 35.83], [-6.21, 3.83, 35.23], [-5.7, 6.04, 34.58], [-7.73, 0.57, 33.94], [-2.2, 4.98, 33.32], [-4.26, 6.02, 32.61], [-8.74, 6.16, 32.06], [-5.94, 2.81, 31.33], [-5.22, 4.98, 30.65], [-7.18, 6.28, 30.21], [-1.69, 3.92, 29.32], [-3.74, 4.92, 28.66], [-8.67, 5.24, 28.78]], "relaxed_positions_A": [[-11.3, 2.17, 7.73], [-9.42, 1.09, 8.31], [-11.3, 0.0, 10.32], [-11.31, 2.17, 12.32], [-9.42, 1.09, 12.91], [-11.3, 2.17, 14.6], [-9.42, 1.09, 15.15], [-11.3, 0.0, 17.11], [-11.3, 2.17, 19.07], [-9.42, 1.09, 19.62], [-11.3, 2.17, 21.31], [-9.42, 1.09, 21.87], [-11.36, 0.04, 23.94], [-11.04, 2.35, 25.77], [-9.33, 1.21, 26.34], [-13.18, 5.44, 7.73], [-11.3, 4.35, 8.31], [-13.19, 3.26, 10.32], [-13.19, 5.44, 12.32], [-11.3, 4.35, 12.91], [-13.19, 5.44, 14.6], [-11.3, 4.35, 15.15], [-13.19, 3.26, 17.11], [-13.19, 5.44, 19.07], [-11.3, 4.35, 19.62], [-13.19, 5.44, 21.31], [-11.3, 4.36, 21.87], [-13.16, 3.18, 23.89], [-13.25, 5.19, 25.91], [-11.12, 4.42, 26.26], [-7.53, 2.17, 7.73], [-5.65, 1.09, 8.31], [-7.53, 0.0, 10.32], [-7.54, 2.17, 12.32], [-5.65, 1.09, 12.91], [-7.53, 2.17, 14.6], [-5.65, 1.09, 15.15], [-7.53, 0.0, 17.11], [-7.53, 2.17, 19.07], [-5.65, 1.09, 19.62], [-7.53, 2.17, 21.31], [-5.65, 1.09, 21.86], [-7.55, 0.03, 23.76], [-7.48, 2.21, 25.73], [-5.71, 1.03, 26.2], [-9.42, 5.44, 7.73], [-7.54, 4.35, 8.31], [-9.42, 3.26, 10.32], [-9.42, 5.44, 12.32], [-7.53, 4.35, 12.91], [-9.42, 5.44, 14.6], [-7.53, 4.35, 15.15], [-9.42, 3.26, 17.11], [-9.42, 5.44, 19.07], [-7.53, 4.35, 19.62], [-9.42, 5.44, 21.31], [-7.52, 4.35, 21.86], [-9.38, 3.3, 23.77], [-9.34, 5.53, 25.82], [-7.47, 4.34, 26.14], [-3.77, 2.17, 7.73], [-1.88, 1.09, 8.31], [-3.77, 0.0, 10.32], [-3.77, 2.17, 12.32], [-1.88, 1.09, 12.91], [-3.77, 2.17, 14.6], [-1.88, 1.09, 15.15], [-3.77, 0.0, 17.11], [-3.77, 2.17, 19.07], [-1.88, 1.09, 19.62], [-3.77, 2.17, 21.31], [-1.88, 1.09, 21.87], [-3.75, 6.5, 23.84], [-3.82, 2.07, 25.89], [-1.88, 1.12, 26.15], [-5.65, 5.44, 7.73], [-3.77, 4.35, 8.31], [-5.65, 3.26, 10.32], [-5.65, 5.44, 12.32], [-3.77, 4.35, 12.91], [-5.65, 5.44, 14.6], [-3.77, 4.35, 15.15], [-5.65, 3.26, 17.11], [-5.65, 5.44, 19.07], [-3.77, 4.35, 19.62], [-5.65, 5.44, 21.31], [-3.77, 4.35, 21.86], [-5.58, 3.26, 23.81], [-5.72, 5.45, 25.67], [-4.01, 4.37, 26.84], [-15.07, 2.17, 7.73], [-13.19, 1.09, 8.31], [-0.0, 0.0, 10.32], [-0.0, 2.17, 12.32], [-13.19, 1.09, 12.91], [0.0, 2.17, 14.6], [-13.19, 1.09, 15.15], [0.0, 0.0, 17.11], [0.0, 2.17, 19.07], [-13.19, 1.09, 19.62], [0.0, 2.17, 21.31], [-13.18, 1.08, 21.87], [-15.02, 6.5, 23.82], [-0.1, 2.13, 25.78], [-14.17, 0.38, 26.94], [-1.88, 5.44, 7.73], [-0.0, 4.35, 8.31], [-1.88, 3.26, 10.32], [-1.89, 5.44, 12.32], [0.0, 4.35, 12.91], [-1.88, 5.44, 14.6], [0.0, 4.35, 15.15], [-1.88, 3.26, 17.11], [-1.88, 5.44, 19.07], [0.0, 4.35, 19.62], [-1.88, 5.44, 21.31], [-0.01, 4.35, 21.87], [-1.94, 3.29, 23.84], [-1.76, 5.51, 25.77], [-0.12, 4.27, 26.21], [-10.24, 6.37, 51.89], [-9.27, 1.7, 52.66], [-11.11, 2.18, 51.32], [-11.22, 4.58, 50.94], [-8.26, 1.44, 50.54], [-7.66, 3.63, 49.73], [-9.68, 4.77, 49.12], [-9.16, 0.46, 48.51], [-11.21, 1.49, 47.86], [-10.69, 3.74, 47.21], [-12.74, 4.79, 46.6], [-7.18, 2.67, 45.92], [-9.22, 3.73, 45.33], [-13.73, 3.77, 44.67], [-10.74, 0.48, 44.03], [-10.2, 2.69, 43.41], [-12.26, 3.73, 42.78], [-6.69, 1.61, 42.12], [-8.75, 2.66, 41.51], [-13.23, 2.71, 40.84], [-10.24, 5.95, 40.24], [-9.73, 1.64, 39.58], [-11.76, 2.7, 38.94], [-11.23, 4.91, 38.33], [-8.26, 1.6, 37.69], [-7.71, 3.82, 37.03], [-9.77, 4.88, 36.42], [-9.23, 0.58, 35.75], [-11.26, 1.64, 35.15], [-10.76, 3.86, 34.49], [-12.79, 4.92, 33.85], [-7.25, 2.8, 33.25], [-9.28, 3.86, 32.53], [-13.84, 3.93, 31.92], [-10.94, 0.4, 31.36], [-10.51, 2.71, 30.87], [-12.33, 4.06, 30.07], [-6.79, 1.89, 29.19], [-8.53, 3.29, 29.84], [-13.02, 2.9, 28.1], [-0.2, 4.2, 51.89], [-14.29, 6.05, 52.66], [-1.06, 0.0, 51.32], [-1.17, 2.4, 50.94], [-13.28, 5.79, 50.54], [-12.69, 1.45, 49.73], [-14.7, 2.59, 49.12], [-14.18, 4.81, 48.51], [-1.16, 5.84, 47.86], [-0.64, 1.56, 47.21], [-2.7, 2.62, 46.6], [-12.2, 0.49, 45.92], [-14.24, 1.56, 45.33], [-3.69, 1.6, 44.67], [-0.69, 4.83, 44.03], [-0.16, 0.52, 43.41], [-2.22, 1.55, 42.78], [-11.71, 5.96, 42.12], [-13.77, 0.49, 41.51], [-3.18, 0.53, 40.84], [-0.19, 3.78, 40.24], [-14.76, 5.99, 39.58], [-1.72, 0.52, 38.94], [-1.18, 2.74, 38.33], [-13.29, 5.95, 37.69], [-12.74, 1.65, 37.03], [-14.79, 2.7, 36.42], [-14.25, 4.93, 35.75], [-1.22, 5.99, 35.15], [-0.71, 1.68, 34.49], [-2.74, 2.74, 33.85], [-12.34, 0.62, 33.27], [-14.38, 1.67, 32.52], [-3.79, 1.76, 31.96], [-0.86, 4.96, 31.23], [-0.25, 0.66, 30.54], [-2.31, 1.76, 30.07], [-11.83, 6.19, 29.27], [-13.85, 0.74, 28.62], [-3.69, 0.74, 28.48], [-5.22, 2.02, 51.89], [-4.24, 3.87, 52.66], [-6.09, 4.35, 51.32], [-6.2, 0.23, 50.94], [-3.23, 3.62, 50.54], [-2.64, 5.8, 49.73], [-4.66, 0.42, 49.12], [-4.13, 2.63, 48.51], [-6.18, 3.67, 47.86], [-5.66, 5.91, 47.21], [-7.72, 0.44, 46.6], [-2.16, 4.84, 45.92], [-4.19, 5.91, 45.33], [-8.71, 5.95, 44.67], [-5.72, 2.65, 44.03], [-5.18, 4.87, 43.41], [-7.24, 5.9, 42.78], [-1.67, 3.78, 42.12], [-3.72, 4.84, 41.51], [-8.2, 4.88, 40.84], [-5.22, 1.6, 40.24], [-4.71, 3.81, 39.58], [-6.74, 4.87, 38.94], [-6.2, 0.56, 38.33], [-3.24, 3.77, 37.69], [-2.69, 6.0, 37.03], [-4.75, 0.53, 36.42], [-4.21, 2.75, 35.75], [-6.24, 3.82, 35.15], [-5.74, 6.03, 34.49], [-7.77, 0.57, 33.85], [-2.23, 4.98, 33.22], [-4.29, 6.01, 32.53], [-8.75, 6.13, 31.97], [-5.92, 2.81, 31.26], [-5.25, 4.97, 30.56], [-7.2, 6.28, 30.12], [-1.72, 3.91, 29.24], [-3.77, 4.89, 28.55], [-8.71, 5.26, 28.67]], "largest_force_eV_per_A": 0.044}, "notes_on_the_results": {"warnings": ["The joined cell has rearranged, moving an atom of O in Er₂O₂Se by 1.4 Å and an atom of Al in CuAlSe₂ by 1.2 Å, and another search could end elsewhere."]}, "run_times": ["structure search with the learned potential PET-MAD and D3 (240 atoms): 324 s on 16 vCPUs (AMD EPYC).", "r²SCAN+rVV10 potentials and edges of a bulk crystal in our DFT code, 2 runs (5 to 8 atoms): 4 to 7 s each on 16 vCPUs (AMD EPYC).", "HSE06 band edges of a bulk crystal in our DFT code (5 atoms): 28 s on 16 vCPUs (AMD EPYC).", "HSE06 band edges of a bulk crystal in our DFT code (8 atoms): 10 s on 16 vCPUs (AMD EPYC).", "r²SCAN+rVV10 relaxation of a slab in our DFT code, 5 runs (120 to 240 atoms): 260 to 2,541 s each on 16 vCPUs (AMD EPYC, Intel Xeon).", "r²SCAN+rVV10 single point of a slab in our DFT code, 5 runs (120 to 240 atoms): 115 to 1,406 s each on 16 vCPUs (AMD EPYC, Intel Xeon)."]}